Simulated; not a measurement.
{"subject": "a clean grain boundary", "material": "NiSi2 (fluorite)", "boundary": "Σ7 (321)[-111] symmetric tilt boundary", "method": "Plane-wave PAW DFT in our DFT code, at 0 K, without vibrations or spin–orbit coupling. The cell is a periodic bicrystal of 102 atoms, with two equivalent boundaries about 13 Å apart. r²SCAN relaxed its atoms (to 0.01 eV/Å, from a shaken start in place of the program's test for saddles) and its third vector, with the other two held at r²SCAN's bulk lattice. The boundary's energy is the bicrystal's excess over the perfect crystal, on the same k-points in the plane. The work of separation is the energy to part one boundary into two faces in the same repeat, so it has no plastic work and no larger reconstruction. The faces are as the cut leaves them, and may keep part of the boundary. r²SCAN relaxed the faces on a coarser mesh, and their energy is on the bicrystal's. The values in PBEsol and RPBE are single points on r²SCAN's structures, scaled evenly to each method's own bulk volume. The bicrystal's mesh has 60 k-points, a Gaussian smearing of 0.15 eV is extrapolated to none, and the smooth cutoff's middle is 480 eV in r²SCAN, 450 eV in PBEsol and 450 eV in RPBE. The search for lower electronic states was on for these energies.", "search": "Potentials only proposed the structures. 2,921 trials, many with annealing, varied the grains' slide and the boundary's number of atoms, in repeats of up to 2 coincidence cells, at the crystal's own composition. Most ran on the learned potential NEP89, and the learned potential PET-MAD ranked the best. The first two searches, which were independent, ended on the same energy. r²SCAN relaxed 7 candidates, and this is the lowest that ended soundly, or the simplest within 0.003 J/m² plus 0.7% of it. The cut is the weakest that the potential found among 93 flat and wavy ones.", "lab_check": "Our energies of conducting compounds' boundaries have no lab check, as we found no usable measurement.", "our_tests": "These are of samples from all our crystals. Of 62 boundaries searched again, about three times as long and from other seeds, 4 fell by 3 to 5% in energy and no other by over 1%. In 30, grains 1.7 times as thick changed the energy by 1.3% on average (at most 6.5%), and the excess volume by 0.03 Å (10% of its mean). Relaxing 13 again, with no symmetry and the program's own tolerances and test for saddles, left 12 within 0.5%, while one grain of the other transformed. On six, VASP's r²SCAN was within 3% of our DFT code's in the work of separation, and in the energy within 4%, or 0.003 J/m² for a twin of 0.02.", "doubts": ["Its work of separation is an upper bound, as a larger repeat or a further search may find a weaker cut."], "geometry": {"relation": "The upper grain is the lower one turned by 180° about the boundary's normal.", "disorientation_deg": 38.2, "lower_grain's_directions": {"x": "[-111]", "y": "[1-45]"}, "r²SCAN_lattice_constants_A": [5.386, 5.386, 5.386], "in_series": ["symmetric tilt about [-111], at 38.2° (the tilt angle, which is 0° on (110))", "symmetric tilt about [11-2], at 135.6° (the tilt angle, which is 0° on (1-10))"]}, "boundary_energy_J_m2": {"r²SCAN": 0.98, "PBEsol": 0.964, "RPBE": 0.845}, "work_of_separation_J_m2": {"r²SCAN": 1.78, "PBEsol": 2.02, "RPBE": 1.32}, "agreement": "The methods agree on the sign of the boundary's energy, and span 14% of r²SCAN's value. The methods agree on the sign of the work of separation, and span 39% of r²SCAN's value.", "r²SCAN_form": {"about": "A bond joins unlike atoms within 2.92 Å, so any between like atoms go uncounted. An atom is disturbed if its nearest shells, of twelve or more atoms, lie, as a root mean square, over a tenth of the shortest bond from their places in either grain. A hole's radius is the distance from its middle to the nearest nucleus. Counts are for one boundary.", "excess_volume_A3_per_A2": 0.4, "repeat_in_coincidence_cells": 1, "repeat's_area_A2": 54.3, "the_boundary's_plane_is": "no mirror or glide plane", "disturbed_atoms_per_nm2": 55.3, "net_bonds_missing_per_nm2": 11.1, "bonds_cut_in_separation_per_nm2": 12.9, "shortest_distances_A": {"bicrystal": {"Ni–Ni": 2.64, "Ni–Si": 2.23, "Si–Si": 2.48}, "bulk": {"Ni–Ni": 3.81, "Ni–Si": 2.33, "Si–Si": 2.69}}, "roomiest_hole's_radius_A": {"bicrystal": 2.37, "bulk": 2.33}}, "r²SCAN_sites": {"about": "The 12 most disturbed of the boundary's unlike sites, and then the bulk's.", "columns": ["element", "height_over_the_boundary_A", "in_each_repeat", "bonds", "shortest_bond_A", "mean_bond_A", "voronoi_volume_A3", "bader_charge_e"], "rows": [["Si", 0.19, 1, 3, 2.25, 2.29, 16.1, 0.35], ["Ni", 0.14, 1, 7, 2.23, 2.31, 12.1, -0.97], ["Si", 0.12, 1, 4, 2.27, 2.36, 13.9, 0.34], ["Si", -0.29, 1, 3, 2.33, 2.39, 16.7, 0.25], ["Si", 0.64, 1, 4, 2.34, 2.37, 15.8, 0.4], ["Ni", 0.68, 1, 7, 2.33, 2.37, 13.1, -0.61], ["Si", 1.52, 1, 3, 2.3, 2.35, 15.7, 0.3], ["Si", 1.63, 1, 4, 2.26, 2.31, 13.5, 0.52], ["Si", -0.95, 1, 3, 2.35, 2.39, 15.3, 0.3], ["Ni", -0.99, 1, 7, 2.32, 2.37, 12.3, -0.59], ["Ni", 1.61, 1, 7, 2.27, 2.31, 11.3, -0.94], ["Si", -1.02, 1, 4, 2.36, 2.4, 14.9, 0.36], ["Ni", "bulk", null, 8, 2.33, 2.33, 11.0, -0.98], ["Si", "bulk", null, 4, 2.33, 2.33, 14.0, 0.49]]}, "r²SCAN_other_forms": [{"repeat_in_coincidence_cells": 1, "boundary_energy_J_m2": 0.99, "excess_volume_A3_per_A2": 0.4}, {"repeat_in_coincidence_cells": 1, "boundary_energy_J_m2": 0.992, "excess_volume_A3_per_A2": 0.55}], "r²SCAN_structure": {"about": "The relaxed bicrystal, in Cartesian Å. One boundary lies at z = 12.64, and the other at about 0.", "cell": [[6.219, 5.818, 0.0], [-3.11, 5.818, 0.0], [0.0, 0.0, 25.274]], "atoms": ["Si 0.70 1.78 0.12", "Ni -0.07 7.52 0.14", "Si 2.26 7.57 0.19", "Si 3.80 9.89 0.64", "Ni -0.08 4.01 0.68", "Si 3.82 6.03 1.52", "Ni -0.06 0.25 1.61", "Si -0.82 6.00 1.63", "Si -0.80 2.37 2.16", "Si 0.69 8.19 2.18", "Ni 3.09 8.21 2.21", "Si 0.79 4.40 2.82", "Si 2.28 10.22 2.95", "Ni 3.08 4.44 3.03", "Si 2.31 6.52 3.64", "Si -2.35 6.51 3.68", "Ni 0.00 6.51 3.72", "Si 3.88 8.59 4.34", "Ni -0.03 2.76 4.36", "Si 2.31 2.77 4.37", "Si -0.75 4.83 5.08", "Si 3.90 4.84 5.10", "Ni 3.13 10.66 5.11", "Ni 3.13 6.93 5.81", "Si 0.80 6.92 5.82", "Si 5.46 6.92 5.82", "Si 2.34 9.00 6.52", "Si 0.79 3.16 6.52", "Ni 3.12 3.18 6.54", "Ni 0.05 5.24 7.23", "Si -2.28 5.25 7.24", "Si 2.38 5.27 7.26", "Si 3.94 7.35 7.95", "Ni 0.06 1.49 7.99", "Si -0.72 7.31 7.99", "Ni 3.13 9.42 8.63", "Si -0.75 3.58 8.65", "Si 0.83 9.42 8.68", "Si 0.84 5.64 9.38", "Ni 3.19 5.71 9.39", "Si 5.54 5.67 9.49", "Ni 0.12 7.71 10.08", "Si 2.46 7.77 10.23", "Si 0.84 1.88 10.23", "Si 2.36 3.96 10.71", "Ni 0.02 3.99 10.74", "Si 3.95 9.75 10.81", "Si 3.90 6.07 11.62", "Ni 0.11 0.20 11.65", "Si -0.62 6.05 11.69", "Si 1.02 7.85 12.34", "Si 2.41 9.86 12.76", "Ni 3.18 4.12 12.78", "Si 0.84 4.07 12.83", "Si -0.69 1.74 13.28", "Ni 3.19 7.62 13.32", "Si -0.71 5.61 14.16", "Ni 3.17 11.39 14.25", "Si 3.93 5.63 14.27", "Si 3.91 9.27 14.80", "Si 2.42 3.44 14.82", "Ni 0.02 3.43 14.85", "Si 2.32 7.24 15.46", "Si 0.83 1.41 15.59", "Ni 0.03 7.20 15.66", "Si 0.80 5.11 16.28", "Si 5.46 5.13 16.32", "Ni 3.11 5.13 16.36", "Si -0.77 3.05 16.98", "Ni 3.14 8.88 17.00", "Si 0.80 8.87 17.01", "Si 3.86 6.81 17.72", "Si -0.79 6.79 17.74", "Ni -0.02 0.97 17.75", "Ni -0.02 4.70 18.44", "Si 2.31 4.72 18.46", "Si -2.35 4.72 18.46", "Si 0.77 2.64 19.15", "Si 2.32 8.47 19.16", "Ni -0.01 8.45 19.17", "Ni 3.06 6.40 19.87", "Si 5.39 6.38 19.88", "Si 0.73 6.37 19.89", "Si -0.83 4.29 20.59", "Ni 3.05 10.14 20.62", "Si 3.83 4.32 20.63", "Ni -0.02 2.21 21.27", "Si 3.86 8.06 21.29", "Si 2.28 2.21 21.31", "Si 2.27 5.99 22.02", "Ni -0.08 5.92 22.03", "Si -2.43 5.96 22.13", "Ni 2.99 3.92 22.72", "Si 0.65 3.86 22.87", "Si 2.27 9.76 22.87", "Si 0.75 7.68 23.35", "Ni 3.09 7.64 23.37", "Si -0.84 1.88 23.45", "Si -0.79 5.57 24.26", "Ni 3.00 11.44 24.29", "Si 3.73 5.59 24.33", "Si 2.09 3.78 24.98"]}, "run_times": ["search for the boundary's low forms, on the learned potential NEP89 (in LAMMPS) and the learned potential PET-MAD, 4 runs: 1,058 to 1,388 s each on 16 vCPUs (AMD EPYC).", "r²SCAN relaxation of the bulk, in our DFT code (3 atoms): 19 s on 16 vCPUs (AMD EPYC).", "r²SCAN relaxation of one form of the boundary, with single points of it and of the perfect crystal, in our DFT code, 6 runs (96 to 102 atoms): 359 to 630 s each on 16 vCPUs (AMD EPYC, Intel Xeon).", "r²SCAN relaxation of one form of the boundary, with single points of it and of the perfect crystal, in our DFT code (198 atoms): 515 s on 32 vCPUs (Intel Xeon).", "r²SCAN single points of the bicrystal and the perfect crystal, in our DFT code, 3 runs (102 atoms): 343 to 456 s each on 32 vCPUs (AMD EPYC, Intel Xeon).", "search for the weakest cut, on the learned potential PET-MAD (102 atoms): 135 s on 16 vCPUs (AMD EPYC).", "r²SCAN relaxation and single point of the cleaved cell, in our DFT code (102 atoms): 639 s on 32 vCPUs (AMD EPYC).", "PBEsol relaxation of the bulk, in our DFT code (3 atoms): 17 s on 16 vCPUs (AMD EPYC).", "PBEsol single points of the bicrystal and the perfect crystal, in our DFT code (102 atoms): 520 s on 16 vCPUs (AMD EPYC).", "PBEsol single point of the cleaved cell, in our DFT code (102 atoms): 470 s on 32 vCPUs (Intel Xeon).", "RPBE relaxation of the bulk, in our DFT code (3 atoms): 24 s on 16 vCPUs (AMD EPYC).", "RPBE single points of the bicrystal and the perfect crystal, in our DFT code (102 atoms): 391 s on 16 vCPUs (AMD EPYC).", "RPBE single point of the cleaved cell, in our DFT code (102 atoms): 264 s on 32 vCPUs (AMD EPYC)."]}